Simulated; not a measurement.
{"formula": "Cs2CuH4F10", "space_group": "P2_1/c", "property": "magnetic ground state among collinear orders", "method": {"name": "r²SCAN", "program": "dft", "known_error": "On insulators without a U in our tests, it told rightly whether a magnet has a net moment or is an antiferromagnet in 124 of 135, missed measured ordered moments by 0.4 μB on average, and gave an order to 9 of 22 that really have none. Its competing phases and elements may have used any of our builds. Put on one zero, their energies agreed within 0.13 meV per atom in nine of ten, but about one magnetic run in fifty ended in another state."}, "notes": ["The moments are spins alone, and a site's is that within a sphere whose radius is about 0.4 of its atom's shortest bond.", "A label such as F1 counts that element's sites, in the structure's order."], "caution": "Some of these results are doubtful; see the notes after them.", "values": {"magnetic_order": "ferromagnetic", "kind_of_order_is_decided_in_this_method": false, "net_moment_μB_per_formula_unit": 1.0, "magnetisation_T": 0.047, "site_moments_μB": {"Cu": 0.55, "F1": 0.07, "F2": 0.15}, "list_of_orders": [{"order": "spins opposed in all of the Cu–Cu pairs at 6.22 Å, none at 6.84 Å and all at 7.68 Å", "energy_meV_per_magnetic_atom": -0.1}, {"order": "spins opposed in all of the Cu–Cu pairs at 6.22 Å, none at 6.84 Å and none at 7.68 Å", "energy_meV_per_magnetic_atom": -0.1}, {"order": "spins opposed in half of the Cu–Cu pairs at 6.22 Å, none at 6.84 Å and none at 7.68 Å", "energy_meV_per_magnetic_atom": 0.0}, {"order": "spins opposed in half of the Cu–Cu pairs at 6.22 Å, all at 6.84 Å and none at 7.68 Å", "energy_meV_per_magnetic_atom": 0.0}, {"order": "parallel spins", "energy_meV_per_magnetic_atom": 0}]}, "structure": {"cell": {"a": 7.68, "b": 6.835, "c": 10.399, "beta": 115.71}, "sites": [["Cs", "4e", 0.3577, 0.2231, 0.835], ["Cu", "2a", 0, 0, 0], ["H", "4e", 0.1775, 0.6099, 0.0052], ["H", "4e", 0.2274, 0.6996, 0.7643], ["F", "4e", 0.0114, 0.7492, 0.4428], ["F", "4e", 0.0475, 0.592, 0.6847], ["F", "4e", 0.2501, 0.0229, 0.0579], ["F", "4e", 0.2811, 0.5165, 0.0409], ["F", "4e", 0.3511, 0.7378, 0.3195]], "relaxed_in": "r²SCAN", "starting_structure": "a guess, made by putting other elements into another crystal's structure, and relaxing or resizing it with learned potentials"}, "ground_state": {"method": "r²SCAN", "program": "dft", "energy_above_hull_meV_per_atom": 0}, "notes_on_the_results": {"notes": ["By their coarse meshes of k-points, the list's energies can be several meV off.", "The lowest orders that were compared lie within 1 meV per magnetic atom of each other, so in this method the crystal would order only below about 10 K, if at all, unless other pairs of spins couple more strongly.", "The magnetic order is undecided, since the lowest states are too close to rank with confidence. One of them has opposed spins and no net moment, and the values are for another.", "No state is clearly lower than this one, of those found from nine collinear starts. The list's distances and energies, per Cu, are from rougher runs with fewer k-points, on the structure relaxed from parallel spins. With the two compared states relaxed and with the full k-points, the lowest of them lies 0.1 meV per Cu below this state, which is too little to count. The gap depends on the order: in r²SCAN and on the same k-points, another state, with opposed spins and no net moment, has a gap that is 0.12 eV wider. The list leaves out further states, from 0.0 up.", "Without a U, the gap in r²SCAN of a compound with moments on an open d shell can be several times too narrow."]}}